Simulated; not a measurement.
{"material": "amorphous Sb₁₆S₆₆.₄Se₁₇.₆", "family": "chalcogenide glasses", "design": {"Ge": 0, "As": 0, "Sb": 16, "Si": 0, "Ga": 0, "chalcogens": {"S": 79, "Se": 21}}, "nominal_atomic_percent": {"Sb": 16, "S": 66.36, "Se": 17.64}, "method": "One small cell of this glass. Two learned potentials were used, both NEPs fitted to r²SCAN-D3. The second is the first, fitted further with 1,739 structures of Sb with S, Se or Te. The second quenched this cell from the melt, at the density of its own larger glasses. The first's quench, which is also among the runs, only gave the glass's own record its density. r²SCAN-D3 in the DFT code relaxed the atoms without spin, with the volume held, and HSE06 was run on the result. A gap lies between a cell's highest filled and lowest empty levels at Γ. The gap without tail states leaves about four orbitals per hundred atoms out of each band. The formation energy is from the elements' crystals, with no correction. The quench is many orders of magnitude faster than any real melt's, and the glass has no hydrogen or pores, so a deposited film may be denser or lighter. This composition may crystallise or unmix when it is really melted. The potentials' structures are approximate, which can leave the gaps a little too narrow, and the second's haven't been compared with measurements. No glass with Sb and without Ge was compared with measurements.", "check_against_measurements": "None of these values has been checked against measurements.", "atoms_in_the_cell": {"S": 52, "Sb": 12, "Se": 14}, "shows_crystalline_order": false, "formation_energy_ev_per_atom": 0.002, "r2scan_gap_ev": null, "r2scan_gap_without_tail_states_ev": 1.753, "hse06_gap_ev": null, "hse06_gap_without_tail_states_ev": 2.316, "relaxation": {"converged": true, "largest_force_left_ev_per_angstrom": 0.038}, "structure_from_the_learned_potential": {"cubic_cell_side_angstrom": 13.119, "positions_angstrom": {"S": [[3.615, 12.494, 11.425], [12.361, 12.58, 4.284], [7.83, 4.246, 7.044], [4.855, 12.194, 5.797], [0.759, 6.064, 10.043], [4.892, 9.258, 7.226], [11.158, 0.371, 0.921], [0.197, 11.756, 10.934], [8.056, 10.197, 12.129], [9.231, 8.943, 5.354], [11.597, 11.084, 11.817], [10.549, 8.148, 2.416], [12.745, 1.578, 0.569], [6.912, 0.832, 7.955], [9.641, 4.959, 3.058], [4.494, 3.13, 1.186], [6.732, 2.294, 9.414], [3.459, 5.981, 12.148], [2.877, 2.997, 9.862], [7.907, 11.41, 2.023], [11.932, 9.069, 8.822], [1.859, 7.69, 7.258], [7.303, 0.231, 1.598], [9.308, 10.996, 5.414], [3.459, 4.536, 6.367], [0.556, 4.106, 3.106], [4.33, 8.428, 3.308], [4.711, 5.902, 5.49], [8.917, 0.444, 7.923], [11.017, 6.148, 2.131], [0.347, 4.041, 6.81], [0.677, 8.324, 12.866], [11.409, 3.807, 11.302], [6.823, 10.336, 0.643], [2.501, 12.505, 3.437], [11.701, 11.524, 0.695], [8.989, 5.695, 6.174], [1.811, 2.696, 11.586], [6.357, 3.974, 1.132], [8.383, 1.519, 2.723], [8.791, 8.36, 3.426], [5.689, 7.826, 10.5], [6.244, 5.809, 2.016], [1.429, 8.684, 1.588], [3.995, 12.793, 0.285], [3.942, 3.2, 3.15], [6.735, 1.265, 11.158], [3.701, 10.528, 11.066], [1.528, 11.315, 7.676], [10.326, 4.626, 4.985], [5.857, 10.389, 5.826], [12.672, 1.216, 8.449]], "Sb": [[7.981, 7.028, 10.166], [6.498, 3.421, 5.068], [1.037, 5.85, 12.502], [11.607, 11.416, 6.339], [1.15, 9.73, 9.559], [0.968, 2.512, 4.947], [6.138, 9.963, 9.367], [12.54, 7.463, 7.063], [3.843, 5.907, 3.118], [3.132, 5.499, 9.748], [12.696, 1.648, 11.062], [2.073, 9.732, 5.849]], "Se": [[9.965, 3.736, 9.723], [4.718, 12.679, 3.631], [3.622, 8.98, 1.308], [7.94, 1.188, 4.873], [11.673, 3.011, 7.721], [11.679, 1.537, 4.497], [2.078, 12.244, 1.245], [9.203, 12.262, 9.702], [9.057, 8.223, 12.245], [12.635, 9.287, 5.061], [8.838, 0.677, 11.478], [1.168, 6.013, 3.914], [8.381, 8.905, 8.479], [4.593, 2.623, 6.663]]}}, "structure_relaxed_by_dft": {"cubic_cell_side_angstrom": 13.119, "positions_angstrom": {"S": [[3.498, 12.627, 11.207], [12.811, 12.339, 4.705], [8.347, 4.452, 6.755], [4.623, 12.108, 6.045], [0.61, 5.611, 10.447], [4.577, 9.125, 7.417], [10.809, 0.078, 1.316], [0.299, 11.664, 11.369], [8.171, 10.158, 11.885], [8.767, 9.146, 4.89], [11.65, 10.971, 12.201], [10.781, 7.711, 2.607], [12.09, 1.683, 1.095], [7.319, 0.378, 7.639], [10.049, 4.414, 3.077], [5.585, 3.448, 0.393], [6.519, 1.618, 9.096], [2.993, 5.634, 12.879], [2.625, 2.668, 10.61], [7.508, 11.494, 1.768], [11.813, 9.121, 9.383], [1.698, 7.514, 7.721], [6.832, 0.393, 1.435], [9.277, 11.108, 5.222], [3.967, 4.967, 6.194], [0.8, 3.769, 3.18], [3.887, 8.391, 2.718], [5.002, 6.197, 4.988], [9.358, 0.523, 7.916], [10.411, 6.031, 1.632], [0.459, 4.298, 6.977], [0.09, 7.987, 12.775], [11.098, 3.92, 11.481], [6.699, 10.448, 0.245], [2.772, 0.473, 3.07], [11.799, 11.414, 1.084], [9.447, 5.949, 5.881], [1.391, 2.4, 12.213], [7.197, 4.657, 0.815], [8.255, 1.524, 2.291], [8.916, 8.696, 2.91], [5.466, 7.972, 10.8], [6.274, 6.442, 1.235], [0.826, 8.889, 1.317], [3.928, 13.108, 13.111], [4.628, 3.345, 2.178], [6.704, 0.534, 10.829], [3.707, 10.586, 11.031], [1.413, 11.19, 8.138], [10.951, 4.997, 4.77], [5.525, 10.205, 5.952], [12.743, 1.461, 8.787]], "Sb": [[7.586, 6.861, 10.252], [7.044, 3.823, 4.697], [0.53, 5.498, 12.937], [11.475, 11.248, 6.507], [1.119, 9.637, 10.095], [1.277, 2.6, 5.321], [6.01, 9.968, 9.507], [12.327, 7.46, 7.747], [4.176, 5.87, 2.573], [2.986, 5.131, 10.456], [12.158, 1.622, 11.679], [2.073, 9.59, 6.458]], "Se": [[10.257, 4.061, 9.494], [4.741, 12.912, 4.006], [3.024, 9.151, 0.906], [8.024, 1.417, 4.508], [11.813, 3.024, 7.744], [12.154, 1.324, 4.749], [2.095, 12.562, 1.306], [9.739, 12.322, 9.664], [8.966, 8.136, 12.149], [12.402, 9.036, 5.545], [8.875, 0.589, 11.357], [1.544, 5.823, 3.231], [8.036, 8.488, 8.378], [4.985, 2.926, 6.014]]}}, "notes_on_the_results": {"why_null": "Values of r2scan_gap_ev and hse06_gap_ev that aren't known to be sound are left out."}, "run_times": ["the first learned potential's quench at 0.5 K/ps in LAMMPS, 4 melts to a run, 4 runs (399 to 401 atoms): 6,089 to 9,739 s each on 4 vCPUs (AMD EPYC).", "the second learned potential's quench at 0.5 K/ps in LAMMPS, 16 melts to a run: 6,458 s on 16 vCPUs (AMD EPYC).", "the second learned potential's quench of small cells in LAMMPS, 6 cells to a run: 127 s on 8 vCPUs (AMD EPYC).", "r²SCAN-D3 relaxation of the atoms in the DFT code, 6 cells to a run: 786 s on 16 vCPUs (Intel Xeon).", "HSE06 single point, 6 cells to a run: 286 s on 16 vCPUs (Intel Xeon).", "r²SCAN-D3 single point, 6 cells to a run: 84 s on 16 vCPUs (Intel Xeon)."]}